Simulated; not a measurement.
{"property": "nucleation of a metal on a surface: a small cluster, flat against heaped", "metal": "Ag", "atoms": 4, "substrate": "bare Ge(100), with buckled dimers (p(2×2))", "series": ["Ag clusters on bare Ge(100), with buckled dimers (p(2×2)), by the number of atoms", "Clusters of 4 atoms on bare Ge(100), with buckled dimers (p(2×2)), by the metal", "Clusters of 4 Ag atoms, by the substrate"], "slab": "The slab was cut from the bulk crystal, with 7 atomic layers and an H-capped back. The lowest 2 layers and their H are held. Its cell has 72 atoms. The p(2×2) buckling stands in for the real face's closely related c(4×2).", "method": "Plane-wave PAW DFT, with a dipole correction, a 2×2 k-mesh shifted off Γ and 0.03 eV of Gaussian smearing, from which the energies are extrapolated to none. r²SCAN+rVV10 (cutoff 510 eV) chose the structures. PBEsol (510 eV) and rev-vdW-DF2 (510 eV) relaxed those again wherever they give a value, with no wider search. All are on r²SCAN+rVV10's lattice. HSE06+D3(BJ) (510 eV) gives single points on r²SCAN+rVV10's structures. In the DFT code each final energy had a search for lower electronic states with collinear spins, which doesn't try every magnetic order. There is no spin–orbit, zero-point or thermal term, and no vibrations were calculated. The free atom is in each method's lowest state, which needn't be the real atom's.", "search": "The learned potentials PET-MAD-S v1.6.0 and PET-OMat-S v1.0.0 (with D3) and a third one relaxed 450 random, grown and altered starts, and any that split or came within 4.3 Å of its periodic image was dropped. r²SCAN+rVV10 at 450 eV on a 1×1 k-mesh shifted off Γ began to relax 21 of their low structures, and went on with 7, of which 3 had the full settings. A potential also chose some of the relaxations' steps, but every structure here ends on DFT's own forces (at most 0.06 eV/Å, or 0.08 in the other relaxed methods). In PBEsol and rev-vdW-DF2 the lone adatom is a lower one, at another site or spin than the one that is printed, from a separate search for its diffusion in the same cell. The clusters had no such search, so that is left out of the agreement on the binding's sign.", "definitions": "A cluster is heaped if an atom sits on top of others, or stands over 1.2 Å above one and clearly further from the slab, so an upright one counts. Any other is called flat, and can be tilted, puckered or even three-dimensional. Either may be a saddle. One under which a bond of the slab has parted counts apart, as reacted. Reactions, alloying and defects weren't searched for. But for their difference, the energies are of the lower of flat and heaped, and a positive binding is a gain.", "known_errors": "This method missed our own marks against measurements. In r²SCAN+rVV10, dimers' binding on metals had a median error of 47% (0.09 eV; always guessing the measured median gives 34%), too strong in 6 of 14, with the right sign in 10 of 11 changes over 0.1 eV. Lone atoms' binding, nearly all on metals, had a median error of 26% (0.53 eV; always guessing the measured median gives 15%), too strong in 21 of 26, with the right sign in 48 of 62 changes over 0.1 eV. Whether the flat cluster of six is the lower gave the observed wetting in 50 of 59 pairs, and wrongly said 'wets' in 9 and 'does not wet' in 0, while guessing that metals alone are wetted gets 50. No nitride, silica or passivated face was among these. A search of twice the effort from another seed, on 25 random pairs of this sort, ended over 0.1 eV lower for 8 of 129 structures and as much higher for 1 (by at most 1.2 eV, or 11% of that one's binding against free atoms). It found 6 forms that the first hadn't, and missed 3. With a denser mesh (and a metal one layer thicker) or a wider sheet, the binding per atom of 12 clusters of four against free atoms moved by at most 0.09 eV (2%). Heaped less flat moved by at most 0.11 eV (10% of its mean size), but for one case whose new search missed the lowest heap, by 2.0 eV.", "doubts": ["Some of these results are doubtful; see the notes after them."], "note": "Its heaped form reaches 1.4 Å deeper than the flat one, into the surface or a hollow of it, and so isn't a mound on top.", "energies_eV": {"heaped less flat, for the whole cluster (positive if flat is lower)": {"r²SCAN+rVV10": 0.77, "PBEsol": 0.57, "rev-vdW-DF2": 0.56, "HSE06+D3(BJ)": 0.67}, "binding per atom, against lone adatoms": {"r²SCAN+rVV10": 0.38, "PBEsol": 0.3, "rev-vdW-DF2": 0.22, "HSE06+D3(BJ)": 0.43}, "binding of the last atom, against a lone adatom": {"r²SCAN+rVV10": 0.68, "PBEsol": 0.66, "rev-vdW-DF2": 0.35}, "energy per atom over the bulk metal": {"r²SCAN+rVV10": 0.48, "PBEsol": 0.46, "rev-vdW-DF2": 0.42}, "binding per atom, against free atoms": {"r²SCAN+rVV10": 2.69, "PBEsol": 2.63, "rev-vdW-DF2": 2.35, "HSE06+D3(BJ)": 2.51}, "binding against two clusters, of 2 and 2 atoms": {"r²SCAN+rVV10": 0.58, "PBEsol": 0.61, "rev-vdW-DF2": 0.5, "HSE06+D3(BJ)": 0.57}}, "agreement_on_the_sign": {"heaped less flat, for the whole cluster (positive if flat is lower)": "all 4 methods agree", "binding per atom, against lone adatoms": "all 2 methods agree"}, "structures_in_r²SCAN+rVV10": {"surface_cell_ang": [[11.31, 0.0], [0.0, 11.31]], "flat": {"shape": "planar", "raised_atoms": 0, "distances_between_neighbours_ang": [2.74, 2.74, 2.75, 2.75, 2.93], "each_atom's_nearest_in_the_slab_ang": ["Ge 2.67, Ge 2.69, Ge 3.03", "Ge 2.70, Ge 2.70", "Ge 2.67, Ge 2.69, Ge 3.03", "Ge 2.67, Ge 2.67"], "heights_over_the_clean_slab's_highest_atom_but_H_ang": [1.15, 0.4, 1.15, 0.57], "largest_move_of_a_slab_atom_but_H_ang": 1.0, "bader_charge_e": 0.32, "atoms'_Hirshfeld_moments_muB": [0.0, 0.0, 0.0, 0.0], "moment_of_the_cell_muB": 0.0, "highest_filled_and_lowest_empty_level_on_the_mesh_from_the_vacuum_eV": [-4.76, -4.17], "binding_within_the_cluster_lifted_off_and_frozen_eV": 4.65, "binding_of_that_frozen_cluster_to_the_slab_eV": 6.12, "distance_to_its_periodic_image_ang": 8.7, "atoms_from_its_middle_ang": ["Ag 1.03 -1.05 0.33", "Ag -1.56 -1.56 -0.42", "Ag -1.05 1.03 0.33", "Ag 1.58 1.58 -0.25"], "nearest_slab_atoms_ang": ["Ge 0.45 -3.25 -1.05", "Ge -3.25 0.45 -1.04", "Ge -0.38 3.10 -1.25", "Ge 3.10 -0.38 -1.25", "Ge -1.57 1.40 -2.62", "Ge 1.40 -1.57 -2.63", "Ge -4.29 -1.34 -2.41", "Ge -1.34 -4.28 -2.42"]}, "heaped": {"shape": "three-dimensional", "raised_atoms": 1, "distances_between_neighbours_ang": [2.68, 2.86, 2.86, 2.95, 2.95, 2.97], "each_atom's_nearest_in_the_slab_ang": ["Ge 2.57", "Ge 2.76, Ge 2.88, Ge 2.89, Ge 2.99, Ge 3.00, Ge 3.05", "Ge 2.63, Ge 2.82, Ge 2.97", "Ge 2.64, Ge 2.82, Ge 2.97"], "heights_over_the_clean_slab's_highest_atom_but_H_ang": [1.53, -1.0, 1.06, 1.06], "largest_move_of_a_slab_atom_but_H_ang": 1.06, "bader_charge_e": 0.31, "atoms'_Hirshfeld_moments_muB": [0.0, 0.0, 0.0, 0.0], "moment_of_the_cell_muB": 0.0, "highest_filled_and_lowest_empty_level_on_the_mesh_from_the_vacuum_eV": [-4.62, -4.14], "binding_within_the_cluster_lifted_off_and_frozen_eV": 4.04, "binding_of_that_frozen_cluster_to_the_slab_eV": 5.97, "distance_to_its_periodic_image_ang": 8.6, "atoms_from_its_middle_ang": ["Ag -1.01 1.00 0.87", "Ag -0.37 0.38 -1.66", "Ag -0.36 -1.74 0.40", "Ag 1.74 0.36 0.40"], "nearest_slab_atoms_ang": ["Ge -2.44 2.44 -0.71", "Ge 1.57 -1.57 -1.40", "Ge -1.50 -4.05 -0.75", "Ge 4.05 1.49 -0.75", "Ge 0.89 1.99 -3.69", "Ge -1.99 -0.89 -3.69", "Ge -0.53 -2.50 -2.47", "Ge 2.50 0.52 -2.47", "Ge -0.65 3.36 -2.23", "Ge -3.37 0.65 -2.23"]}}, "states_in_HSE06+D3(BJ)": {"flat": {"moment_of_the_cell_muB": 0.0, "highest_filled_and_lowest_empty_level_on_the_mesh_from_the_vacuum_eV": [-4.83, -3.93]}, "heaped": {"moment_of_the_cell_muB": 0.0, "highest_filled_and_lowest_empty_level_on_the_mesh_from_the_vacuum_eV": [-4.68, -3.89]}, "clean slab": {"band_edges_from_the_vacuum_on_a_2x2_mesh_through_Gamma_eV": [-5.05, -4.41]}, "D3's_part_of_heaped_less_flat_which_can_jump_with_coordination_eV": 0.0}, "lone_adatom": {"binding_against_the_free_atom_eV": {"r²SCAN+rVV10": 2.31, "PBEsol": 2.33, "rev-vdW-DF2": 2.12, "HSE06+D3(BJ)": 2.08}, "in_r²SCAN+rVV10": {"each_atom's_nearest_in_the_slab_ang": ["Ge 2.53, Ge 2.59"], "heights_over_the_clean_slab's_highest_atom_but_H_ang": [0.7], "largest_move_of_a_slab_atom_but_H_ang": 0.87, "bader_charge_e": 0.09, "atoms'_Hirshfeld_moments_muB": [0.0], "moment_of_the_cell_muB": 1.0, "highest_filled_and_lowest_empty_level_on_the_mesh_from_the_vacuum_eV": [-4.9, -4.43]}}, "free_atom's_unpaired_electrons": {"r²SCAN+rVV10": 1.0, "PBEsol": 1.0, "rev-vdW-DF2": 1.0, "HSE06+D3(BJ)": 1.0}, "bulk_metal_cohesive_energy_eV": {"r²SCAN+rVV10": 3.17, "PBEsol": 3.09, "rev-vdW-DF2": 2.77}, "clean_slab_in_r²SCAN+rVV10": {"band_edges_from_the_vacuum_on_a_2x2_mesh_through_Gamma_eV": [-4.95, -4.65]}, "other_runs": "Those of the lone adatom, the clean slab and the other references are in this pair's record of two atoms, and each smaller cluster's in its own.", "notes_on_the_results": {"doubts": ["Under the lone adatom, a slab atom over 4.5 Å away moved by 0.5 Å, so its energy may include a change of the surface itself.", "Under the flat cluster of 3, a slab atom over 4.5 Å away moved by 1.0 Å, so its energy may include a change of the surface itself.", "Under the heaped cluster of 3, a slab atom over 4.5 Å away moved by 0.6 Å, so its energy may include a change of the surface itself.", "An atom of the heaped cluster of 3 lies 0.7 Å below the slab's highest atom but H, and so in the surface or a hollow of it.", "Under the heaped cluster, a slab atom over 4.5 Å away moved by 1.1 Å, so its energy may include a change of the surface itself.", "An atom of the heaped cluster lies 1.0 Å below the slab's highest atom but H, and so in the surface or a hollow of it."]}, "run_times": ["relaxations with a learned potential, and not DFT, 5 runs (76 atoms): 1 to 9 s each on one shared H100.", "search for a cluster's structures on the learned potential PET-MAD-S v1.6.0 (76 atoms): 233 s on 8 vCPUs (Intel Xeon).", "search for a cluster's structures on the learned potential PET-OMat-S v1.0.0 (76 atoms): 157 s on 8 vCPUs (Intel Xeon).", "r²SCAN+rVV10 points of a first look at a cluster, in the DFT code, 10 runs (76 atoms): 75 to 600 s each on 8 vCPUs (AMD EPYC, AMD EPYC 9755, Intel Xeon).", "r²SCAN+rVV10 points of a first look at a cluster (first steps chosen on PET-MAD-S v1.6.0, corrected to them), in the DFT code, 4 runs (76 atoms): 154 to 880 s each on 8 vCPUs (AMD EPYC 9755, Intel Xeon).", "r²SCAN+rVV10 points of a first look at a cluster (first steps chosen on PET-OMat-S v1.0.0, corrected to them), in the DFT code, 7 runs (76 atoms): 104 to 229 s each on 8 vCPUs (AMD EPYC, AMD EPYC 9755, Intel Xeon).", "r²SCAN+rVV10 points that relax a cluster (first steps chosen on PET-MAD-S v1.6.0, corrected to them), in the DFT code, 3 runs (76 atoms): 147 to 308 s each on 8 vCPUs (AMD EPYC, AMD EPYC 9755, Intel Xeon).", "r²SCAN+rVV10 points that relax a cluster (first steps chosen on PET-OMat-S v1.0.0, corrected to them), in the DFT code, 2 runs (76 atoms): 48 to 120 s each on 8 vCPUs (AMD EPYC 9755, Intel Xeon).", "r²SCAN+rVV10 points that relax a cluster, in the DFT code (76 atoms): 31 s on 8 vCPUs (Intel Xeon).", "r²SCAN+rVV10 points that relax a cluster, with the search for lower states (first steps chosen on PET-OMat-S v1.0.0, corrected to them), in the DFT code (76 atoms): 780 s on 16 vCPUs (Intel Xeon).", "r²SCAN+rVV10 points that relax a cluster, with the search for lower states, in the DFT code (76 atoms): 746 s on 16 vCPUs (AMD EPYC 9755).", "r²SCAN+rVV10 points that relax a cluster, with the search for lower states (first steps chosen on PET-MAD-S v1.6.0, corrected to them), in the DFT code (76 atoms): 651 s on 16 vCPUs (AMD EPYC).", "PBEsol points that relax a cluster, with the search for lower states (first steps chosen on PET-OMat-S v1.0.0, corrected to them), in the DFT code (76 atoms): 207 s on 16 vCPUs (AMD EPYC).", "rev-vdW-DF2 points that relax a cluster, with the search for lower states (first steps chosen on PET-OMat-S v1.0.0, corrected to them), in the DFT code (76 atoms): 250 s on 16 vCPUs (AMD EPYC).", "HSE06+D3(BJ) single point of a cluster on its slab, with the search for lower states, in the DFT code, 2 runs (76 atoms): 1,677 to 1,925 s each on 32 vCPUs (AMD EPYC 9755, Intel Xeon).", "r²SCAN+rVV10 single points of a cluster lifted off its slab, with the search for lower states, in the DFT code, 2 runs (4 atoms): 142 to 219 s each on 8 vCPUs (AMD EPYC 9755).", "PBEsol points that relax a cluster, with the search for lower states, in the DFT code (76 atoms): 558 s on 16 vCPUs (Intel Xeon).", "rev-vdW-DF2 points that relax a cluster, with the search for lower states, in the DFT code (76 atoms): 346 s on 16 vCPUs (AMD EPYC)."]}